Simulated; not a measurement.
{"step": "CH3CHCHCH2* → CH2CHCHCH2* + H*", "face": "Ir(111)", "method": "r²SCAN+rVV10 single points in two plane-wave PAW programs, our DFT code and VASP 6.6.1 (at 600 eV, mostly on its GW or hard potentials, with real-space projectors and from a rough start in RPBE), on a saddle and the minima on its two sides, as rev-vdW-DF2 made them from a learned potential's path. They share the slab of 96 atoms, the k-mesh and the smearing. Both values are without spin, so that they can be compared. rev-vdW-DF2 found no moment at the saddle, though r²SCAN may have a lower, magnetic state. The minima needn't be the lowest states of the reactants and products, and a star marks what is adsorbed. This tests the programs, and says nothing of the functional's own error.", "bonded": {"before": "C to 1 Ir (×3)", "top": "C to 1 Ir (×4); H to 1 Ir", "after": "C to 1 Ir (×4); H to 3 Ir"}, "top_above_the_minimum_before_it_eV": {"our DFT code": 0.345, "VASP": 0.344, "difference": "0.001 eV, 0.3% of their mean size"}, "top_above_the_minimum_after_it_eV": {"our DFT code": 0.591, "VASP": 0.591, "difference": "0.000 eV, 0.0% of their mean size"}, "run_times": ["r²SCAN+rVV10 single point on a slab in our DFT code, with a search for lower electronic states, 3 runs (107 atoms): 298 to 417 s each on 16 vCPUs (AMD EPYC, Intel Xeon)."]}